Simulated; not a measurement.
{"material": "Pnma MoGe₂(001) on I4/mmm Ca₄Sb₂O(001)", "family": "metals on semiconductors and insulators", "design": {"substrate": "Ca4Sb2O", "film": "MoGe2", "fit": 1}, "method": "One abrupt interface between two stoichiometric slabs in vacuum, at 0 K, with the film strained to the substrate. Indices are on the axes of each space group's standard setting. Each crystal was relaxed beforehand in r²SCAN+rVV10 in VASP. The learned potential PET-MAD ranked its faces and endings, and with D3 chose the arrangement, and but for magnetic metals and some other magnets set the film's thinning and inner displacements and each slab's far face, which DFT holds as they are. r²SCAN+rVV10 in our DFT code (PAW, 480 eV, dipole correction) relaxed up to 6 Å on each side of the interface, and the same atoms of each slab alone, for up to three pairs of endings. The values are those of the pair with the highest work of separation less the cost of its two cuts, which is the potential's less what the bare slabs gain in DFT. Band edges are those of the unstrained bulk crystals in HSE06, plus any spin–orbit shift from r²SCAN in VASP, lined up by the atoms' potentials in each slab's middle, and followed to the interface along any field there.", "check_against_measurements": {"summary": "The barriers were compared with published measurements on 249 pairs, whatever face was measured and with a pair's two barriers related by its measured gap, and were 0.45 eV off for electrons and 0.53 for holes (root mean square), with the largest misses on wide gaps. Their differences between two substrates under one metal beat predicting none, though for electrons only narrowly without the gaps of over 5 eV, but those between two metals on one substrate didn't: they were 0.44 eV off against 0.38, though 70% of those measured at 0.2 eV or more had the right sign. The works were compared with those of 62 pairs, mostly from liquid drops on ceramics or glass and then raised by 28% (the median by which the solid metals' calculated surface energies exceed their liquids' measured surface tensions), and were 0.76 J/m² too high on average, most of all on nitrides, SiC and diamond, and their differences were worse than predicting none (1.04 against 0.54 J/m²). The dipole is unchecked. Where two metals' barriers were calculated to differ by 0.65 eV or more, the measured difference was typically a third of that, so a ranking of metals is the calculation's, and may not hold in real contacts. The 25 electron barriers that were calculated at 0.6 eV or less, with 1.5 eV or more for holes, were 0.5 eV too low on average. About a fifth of the library was added after this comparison: most of its magnets, ordered alloys and semimetals, every crystal of over 24 atoms, and those with Pr, Nd or a noble gas. Eleven electron barriers with those metals, seven of them Cr's, were then 0.77 eV off, or 0.43 without Cr on BN, which was 2.2 eV too low. Three more were stopped unfinished.", "properties": {"electron barrier": {"bar": "missed, with an error in a change of substrate of 0.63 eV, against a bar of 0.40 and 1.31 for predicting no change", "least_change_taken_as_resolved": "0.65 eV"}, "hole barrier": {"bar": "missed, with an error in a change of substrate of 0.80 eV, against a bar of 0.40 and 1.71 for predicting no change", "least_change_taken_as_resolved": "0.8 eV"}}, "failed": {"a barrier's change between two metals on one substrate": "an error of 0.44 eV, against a bar of 0.40 and 0.38 for predicting no change", "work of separation": "an error in a change of 1.04 J/m², against a bar of 0.45 and 0.54 for predicting no change"}}, "known_limit": "Against measurements of liquid metals on crystals with a gap, this method's works of separation did worse than predicting no change. They are those of ideal, clean faces, and can be many times the measured ones, above all on diamond, SiC and nitrides. Our DFT code often warns that a k-mesh, which is shifted off Γ, lacks the crystal's symmetry. For 107 bulk crystals with that warning, the HSE06 gaps were within 0.1 eV of VASP's. Its effect on the slabs is untested.", "warnings": ["Nothing tests how far the two crystals would react in time, or whether this interface could be grown. Other faces, endings or oxygen contents can give very different values."], "caution": "Some of these results are doubtful; see the notes after them.", "substrate": {"formula": "Ca4Sb2O", "space_group": "I4/mmm", "lattice_lengths_A": [4.679, 4.679, 16.253], "face": "(001)", "cells_in_the_ending": 1, "outer_planes_before_relaxing": "Ca, Sb at 0.4 Å, Ca₂O at 2.7 Å", "on_the_relaxed_bare_face": "each element's outermost atom lies at a depth of 0.0 Å for Ca, 0.2 Å for Sb and 2.5 Å for O", "hse06_gap_eV": 1.36, "r2scan_rvv10_gap_without_spin_orbit_coupling_eV": 1.24, "spin_orbit_coupling_included": true, "bare_ionisation_energy_eV": 4.02, "bare_electron_affinity_eV": 2.66}, "film": {"formula": "MoGe2", "space_group": "Pnma", "lattice_lengths_A": [6.334, 3.451, 8.56], "face": "(001)", "cells_in_the_ending": 1, "outer_planes_before_relaxing": "Ge, Ge at 0.7 Å, Ge at 1.5 Å, Mo at 1.8 Å", "on_the_relaxed_bare_face": "each element's outermost atom lies at a depth of 0.0 Å for Ge and 2.3 Å for Mo", "note": "The lattice lengths are the unstrained crystal's, and the bare levels the strained film's.", "bare_work_function_eV": 5.26}, "fit": "2 cells of MoGe₂(001) on 2 of Ca₄Sb₂O(001), with [010] along [1-10], in 43.8 Å² and 78 atoms; the film is strained by +4.5% and −4.1% in the plane and +0.3% along its normal", "values": {"electron_barrier_eV": 1.04, "hole_barrier_eV": 0.33, "work_of_separation_J_per_m2": 1.08, "shortest_distance_across_A": 2.64, "interface_dipole_eV": 1.56}, "standard_errors": {}, "definitions": {"electron_barrier_eV": "The substrate's conduction edge less the Fermi level.", "hole_barrier_eV": "The Fermi level less the substrate's valence edge.", "work_of_separation_J_per_m2": "The energy to part the interface into two relaxed slabs, with the film still strained.", "shortest_distance_across_A": "The shortest distance between an atom of the substrate and one of the film.", "interface_dipole_eV": "How far joining raises the film's levels against the substrate's, from where a common vacuum level puts them."}, "search": ["the learned potential PET-MAD, with D3's dispersion, relaxed 32 placings of 2 pairs of endings, and has a work of separation of 1.22 J/m² for this one", "Ca₄Sb₂O ends, before relaxing and in one cell of its face, in Ca, Sb at 0.4 Å, Ca₂O at 2.7 Å", "MoGe₂ ends, before relaxing and in one cell of its face, in Ge, Ge at 0.7 Å, Ge at 1.5 Å, Mo at 1.8 Å"], "other_endings": ["in the same DFT with MoGe₂ ending in Ge, Mo at 0.3 Å, Mo at 1.7 Å, Ge at 2.0 Å, which ranks 0.10 J/m² behind: electron barrier 0.50 eV, hole barrier 0.87 eV, dipole +1.16 eV and work of separation 1.08 J/m², with a bare work function of 4.32 eV for MoGe₂ and Ge–Ca nearest across (its joined cell's furthest atom, of Ge, moved 1.31 Å; less sure, for a rearranged joined cell)"], "bonding": "shortest distance across 2.64 Å (Ge–Sb, the film's atom first); contacts within 1.17 times their covalent radii and 0.7 Å of both atoms' shortest: Ge–Sb 4.6 per nm² at 2.64–2.65 Å, Ge–Ca 16.0 per nm² at 2.98–3.30 Å", "structure": {"cell_A": [[4.679, 4.679, 0.0], [-4.679, 4.679, 0.0], [0.0, 0.0, 50.4]], "symbols": "Ca Sb Ca Ca O Sb Ca Ca Sb Ca Ca O Sb Ca Ca Sb Ca Ca O Sb Ca Ca Sb Ca Ca O Sb Ca Ca Sb Ca Ca O Sb Ca Ca Sb Ca Ca O Sb Ca Ge Mo Mo Ge Ge Ge Ge Mo Mo Ge Ge Ge Ge Mo Mo Ge Ge Ge Ge Mo Mo Ge Ge Ge Ge Mo Mo Ge Ge Ge Ge Mo Mo Ge Ge Ge", "substrate_atoms": 42, "positions_from_the_learned_potential_A": [[0.0, 9.36, 7.45], [2.34, 2.34, 7.68], [2.34, 4.68, 9.97], [0.0, 7.02, 9.98], [-0.0, 9.36, 9.92], [2.34, 2.34, 12.24], [4.68, 4.68, 12.66], [2.34, 2.34, 15.42], [4.68, 4.68, 15.84], [-0.0, 7.02, 18.1], [2.34, 4.68, 18.1], [2.34, 2.34, 18.1], [4.68, 4.68, 20.37], [2.34, 2.34, 20.79], [0.0, 0.0, 23.54], [2.34, 2.34, 23.97], [-2.35, 4.69, 26.18], [0.0, 2.32, 26.16], [4.67, 4.69, 25.92], [-2.32, 7.0, 28.41], [4.46, 4.88, 29.64], [0.0, 4.68, 7.45], [2.34, 7.02, 7.68], [-2.34, 4.68, 9.97], [0.0, 2.34, 9.98], [-0.0, 4.68, 9.92], [2.34, 7.02, 12.24], [-0.0, 4.68, 12.66], [-2.34, 2.34, 15.42], [-0.0, 4.68, 15.84], [-0.0, 2.34, 18.1], [-2.34, 4.68, 18.1], [2.34, 7.02, 18.1], [-0.0, 4.68, 20.37], [2.34, 7.02, 20.79], [0.0, 4.68, 23.54], [2.34, 7.02, 23.97], [2.36, 4.68, 26.16], [-0.01, 7.03, 26.18], [0.02, 4.66, 26.08], [-2.41, 2.41, 28.34], [0.15, 4.53, 29.09], [2.0, 7.33, 42.95], [2.12, 4.87, 42.71], [0.02, 6.98, 41.39], [4.44, 4.9, 41.6], [1.85, 5.15, 40.31], [1.72, 7.61, 39.53], [-0.9, 7.89, 38.86], [3.48, 5.85, 38.42], [1.14, 8.2, 37.06], [1.43, 5.57, 36.74], [4.04, 5.29, 36.01], [-0.55, 7.56, 35.19], [2.04, 7.29, 34.48], [2.31, 4.69, 34.19], [0.11, 6.92, 32.7], [4.39, 4.94, 32.62], [1.76, 5.0, 31.63], [1.9, 7.43, 30.93], [-0.34, 4.99, 42.95], [-0.22, 2.53, 42.71], [-2.32, 4.64, 41.39], [2.1, 2.56, 41.6], [-0.49, 2.81, 40.31], [-0.62, 5.27, 39.53], [-3.24, 5.55, 38.86], [1.14, 3.51, 38.42], [-1.2, 5.86, 37.06], [-0.91, 3.23, 36.74], [1.7, 2.95, 36.01], [-2.9, 5.21, 35.19], [-0.31, 4.96, 34.43], [-0.03, 2.35, 34.19], [-2.26, 4.55, 32.71], [2.13, 2.52, 32.82], [-0.34, 2.9, 31.63], [-1.57, 6.22, 30.83]], "relaxed_positions_A": [[0.0, 9.36, 7.45], [2.34, 2.34, 7.68], [2.34, 4.68, 9.97], [0.0, 7.02, 9.98], [-0.0, 9.36, 9.92], [2.34, 2.34, 12.24], [4.68, 4.68, 12.66], [2.34, 2.34, 15.42], [4.68, 4.68, 15.84], [0.0, 7.02, 18.1], [2.34, 4.68, 18.1], [2.34, 2.34, 18.1], [4.68, 4.68, 20.37], [2.34, 2.34, 20.79], [0.0, 0.0, 23.54], [2.34, 2.34, 23.97], [-2.35, 4.69, 26.16], [-0.0, 2.33, 26.15], [4.66, 4.69, 25.9], [-2.3, 6.98, 28.41], [4.43, 4.93, 29.65], [0.0, 4.68, 7.45], [2.34, 7.02, 7.68], [-2.34, 4.68, 9.97], [0.0, 2.34, 9.98], [-0.0, 4.68, 9.92], [2.34, 7.02, 12.24], [0.0, 4.68, 12.66], [-2.34, 2.34, 15.42], [0.0, 4.68, 15.84], [0.0, 2.34, 18.1], [-2.34, 4.68, 18.1], [2.34, 7.02, 18.1], [0.0, 4.68, 20.37], [2.34, 7.02, 20.79], [0.0, 4.68, 23.54], [2.34, 7.02, 23.97], [2.35, 4.68, 26.15], [-0.01, 7.03, 26.16], [0.02, 4.66, 26.02], [-2.42, 2.42, 28.36], [0.16, 4.52, 29.18], [2.03, 7.31, 42.97], [2.15, 4.85, 42.73], [0.04, 6.96, 41.41], [4.47, 4.87, 41.62], [1.88, 5.13, 40.33], [1.75, 7.59, 39.55], [-0.87, 7.87, 38.88], [3.51, 5.83, 38.44], [1.17, 8.18, 37.08], [1.46, 5.55, 36.76], [4.08, 5.27, 36.02], [-0.52, 7.54, 35.22], [2.05, 7.29, 34.52], [2.32, 4.69, 34.22], [0.12, 6.88, 32.74], [4.41, 4.94, 32.68], [1.81, 5.05, 31.66], [1.8, 7.55, 30.93], [-0.31, 4.97, 42.97], [-0.19, 2.51, 42.73], [-2.3, 4.62, 41.41], [2.13, 2.54, 41.62], [-0.46, 2.79, 40.33], [-0.59, 5.25, 39.55], [-3.21, 5.53, 38.88], [1.17, 3.49, 38.44], [-1.17, 5.84, 37.08], [-0.88, 3.21, 36.76], [1.73, 2.93, 36.03], [-2.87, 5.18, 35.22], [-0.28, 4.95, 34.47], [-0.02, 2.35, 34.22], [-2.22, 4.55, 32.74], [2.13, 2.54, 32.83], [-0.39, 2.85, 31.66], [-1.59, 6.25, 30.86]], "largest_force_eV_per_A": 0.024}, "notes_on_the_results": {"warnings": ["The joined cell has rearranged, moving an atom of Ge in MoGe₂ by 1.4 Å, and another search could end elsewhere.", "The crystals have begun to react or mix, and the values include that. These atoms have lost at least half of their shortest bonds to their own crystal, and are bonded to the other: 1 Ca of Ca₄Sb₂O (from O to Ge)."]}, "run_times": ["structure search with the learned potential PET-MAD and D3 (78 atoms): 169 s on 16 vCPUs (AMD EPYC).", "r²SCAN+rVV10 potentials and edges of a bulk crystal in our DFT code (7 atoms): 9 s on 16 vCPUs (AMD EPYC).", "HSE06 band edges of a bulk crystal in our DFT code (7 atoms): 9 s on 16 vCPUs (AMD EPYC).", "r²SCAN+rVV10 relaxation of a slab in our DFT code, 5 runs (36 to 78 atoms): 58 to 984 s each on 16 vCPUs (Intel Xeon).", "r²SCAN+rVV10 single point of a slab in our DFT code, 5 runs (36 to 78 atoms): 43 to 400 s each on 16 vCPUs (AMD EPYC, Intel Xeon)."]}